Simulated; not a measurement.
{"series": "The ideal strength of Co2Si-type crystals in shear on (1 0 1) along [0 1 0]", "what_changes": "the crystal", "about": "These values are gathered from the members' own records, and the series may have further members that aren't given here. A pair of members is compared in the methods that have both. The methods disagree on it if two put it in opposite orders, each by more than any stated margin, and it's otherwise too close to tell if one is within that margin. Signs are counted likewise. A percentage is null where the mean size is within the margin. Agreement between methods doesn't show that they're right.", "quantities": [{"quantity": "the peak stress, in GPa", "methods_and_checks": ["The ideal strength is the first peak of the true stress against the engineering strain, along a path that keeps the cell's periodicity and the symmetry that the load leaves. It is an upper bound for a crystal with no defects, and real ones usually fail far below it. Each functional followed its own path in VASP 6.6.1 (a patched build). On the cases calculated so far, the main method missed its check against published measurements, most of them taken from abstracts or at second hand: a crystal's lowest limit in shear differed from the stress at an indenter's first pop-in by 38% (1.9 GPa) at the median of 22 crystals, and was the higher in 12, and the order was right in 83% of the pairs whose measurements differ by over 30%."], "members": [{"member": "Co2Si-type Ni2Si", "r2SCAN": 9.51, "PBEsol": 8.47, "RPBE": 8.24}, {"member": "Co2Si-type Rh2Si", "r2SCAN": 10.3, "PBEsol": 11.9, "RPBE": 9.43}], "agreement": {"margin": 0.2, "all methods": {"on_each_member's_sign": {"agree": 2, "disagree": 0}, "on_each_pair's_order": {"agree": 1, "disagree": 0}}, "PBEsol against r2SCAN": {"on_each_member's_sign": {"agree": 2, "disagree": 0}, "on_each_pair's_order": {"agree": 1, "disagree": 0}, "mean_difference": 0.28, "mean_absolute_difference_as_percent_of_the_mean_size": 13.3, "mean_absolute_difference_in_changes_between_members_as_percent_of_their_mean_size": 334.2}, "RPBE against r2SCAN": {"on_each_member's_sign": {"agree": 2, "disagree": 0}, "on_each_pair's_order": {"agree": 1, "disagree": 0}, "mean_difference": -1.07, "mean_absolute_difference_as_percent_of_the_mean_size": 10.8, "mean_absolute_difference_in_changes_between_members_as_percent_of_their_mean_size": 50.6}}}, {"quantity": "the strain at the peak, in per cent", "methods_and_checks": ["The ideal strength is the first peak of the true stress against the engineering strain, along a path that keeps the cell's periodicity and the symmetry that the load leaves. It is an upper bound for a crystal with no defects, and real ones usually fail far below it. Each functional followed its own path in VASP 6.6.1 (a patched build). On the cases calculated so far, the main method missed its check against published measurements, most of them taken from abstracts or at second hand: a crystal's lowest limit in shear differed from the stress at an indenter's first pop-in by 38% (1.9 GPa) at the median of 22 crystals, and was the higher in 12, and the order was right in 83% of the pairs whose measurements differ by over 30%."], "members": [{"member": "Co2Si-type Ni2Si", "r2SCAN": 17.5, "PBEsol": 15.8, "RPBE": 18.8}, {"member": "Co2Si-type Rh2Si", "r2SCAN": 12.2, "PBEsol": 14.0, "RPBE": 14.0}], "agreement": {"margin": 2.0, "all methods": {"on_each_member's_sign": {"agree": 2, "disagree": 0}, "on_each_pair's_order": {"agree": 0, "disagree": 0, "too_close_to_tell": 1}}, "PBEsol against r2SCAN": {"on_each_member's_sign": {"agree": 2, "disagree": 0}, "on_each_pair's_order": {"agree": 0, "disagree": 0, "too_close_to_tell": 1}, "mean_difference": 0.05, "mean_absolute_difference_as_percent_of_the_mean_size": 11.8, "mean_absolute_difference_in_changes_between_members_as_percent_of_their_mean_size": 66.0}, "RPBE against r2SCAN": {"on_each_member's_sign": {"agree": 2, "disagree": 0}, "on_each_pair's_order": {"agree": 1, "disagree": 0}, "mean_difference": 1.55, "mean_absolute_difference_as_percent_of_the_mean_size": 10.4, "mean_absolute_difference_in_changes_between_members_as_percent_of_their_mean_size": 9.4}}}]}